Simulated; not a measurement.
{"formula": "BaY2Rh9", "space_group": "R-3m", "property": "Bader charges", "method": {"name": "r²SCAN, with Bader's analysis of the density", "program": "our DFT code", "known_error": "In our tests on over 100 crystals, our DFT code's and VASP's mean charges of an element differed by 0.01 e in the median, and by about 0.3 e at most, in perchlorates, where our DFT code's match a calculation with all the electrons."}, "notes": ["Sites are numbered by element in the order of the structure's list, and are given only where an element's atoms differ by 0.05 e or more.", "A Bader charge is not an oxidation state: in a salt it's usually smaller, and in an alloy it also counts how the atoms share the space.", "Our own script averages the atoms' charges, and gives any maximum of the density on a bond between two like atoms of a non-metal or metalloid to those atoms.", "Electrons between the atoms, as in an electride, count as an atom's unless the density has a maximum there."], "structure": {"cell": {"a": 5.312, "c": 26.031}, "sites": [["Ba", "3a", 0, 0, 0], ["Y", "6c", 0, 0, 0.1389], ["Rh", "3b", 0, 0, 0.5], ["Rh", "6c", 0, 0, 0.3327], ["Rh", "18h", 0.1667, 0.8333, 0.2493]], "relaxed_in": "r²SCAN", "starting_structure": "a guess, made by putting other elements into a known structure and scaling its cell"}, "values": {"mean_charges_e": {"Ba": 1.16, "Y": 1.73, "Rh": -0.51}, "charges_of_unlike_sites_e": {"Rh1": -0.72, "Rh2": -0.23, "Rh3": -0.57}, "mean_basin_volumes_Å3": {"Ba": 21.0, "Y": 14.7, "Rh": 18.0}}, "ground_state": {"method": "r²SCAN", "program": "our DFT code", "energy_above_hull_meV_per_atom": 27, "magnetic_order": "none"}, "run_times": {"this_property": ["Our DFT code, r²SCAN single point with Bader charges (12 atoms, 500 k-points): 29 s on 4 vCPUs (Intel Xeon)."]}}